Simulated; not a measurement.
{"series": "Adsorption of the radicals CH3, NH2, OH and F on θ-TaN(0001), with a full layer of NH in the places of the next N", "what_changes": "the element", "about": "These values are gathered from the members' own records, and the series may have further members that aren't given here. A pair of members is compared in the methods that have both. The methods disagree on it if two put it in opposite orders, each by more than any stated margin, and it's otherwise too close to tell if one is within that margin. Signs are counted likewise. A percentage is null where the mean size is within the margin. Agreement between methods doesn't show that they're right.", "quantities": [{"quantity": "adsorption energy, in eV", "methods_and_checks": ["Plane-wave PAW DFT, with one adsorbate in a periodic slab's cell. A learned potential proposed the poses, r²SCAN+rVV10 relaxed the best, and the other functionals took its lowest structure, which they relaxed again on metals and left as it was elsewhere, so another form may be lower in them. Each value is for the lowest structure found in which the adsorbate stays whole, counted from the clean slab and the free adsorbate, and is negative for binding. A member that reacted in every start, or in effect in its lowest structure, is missing. Reactions weren't searched for and no barrier was calculated, so a member with no remark on a lower product may be only metastable too. Members can also differ in their cell, as each one's coverage shows, and unlike surfaces in their slab's thickness and in how fully they're ended."], "members": [{"member": "NH2", "note": "1.1 per nm²; N bonded to the surface's N at 1.42 Å, hydrogen-bonded, with 1 N–H bond of the slab opened; the search also met a lower product of a reaction, at -1.83 eV in r²SCAN+rVV10; its class is unchecked against measurements; its own record has a doubt", "r²SCAN+rVV10": -1.03, "rev-vdW-DF2": -1.15, "vdW-DF2": -0.5, "RPBE": -0.48}, {"member": "OH", "note": "1.1 per nm²; O bonded to the surface's Ta at 1.96 Å, with 3 Ta–N bonds of the slab opened; the search also met a lower product of a reaction, at -2.51 eV in r²SCAN+rVV10; its class is unchecked against measurements; its own record has a doubt", "r²SCAN+rVV10": -2.09, "rev-vdW-DF2": -2.19, "vdW-DF2": -2.57, "RPBE": -1.91}, {"member": "F", "note": "1.1 per nm²; F bonded to the surface's Ta at 1.92 Å, with 3 Ta–N bonds of the slab opened; the search also met a lower product of a reaction, at -3.56 eV in r²SCAN+rVV10; its class is unchecked against measurements; its own record has a doubt", "r²SCAN+rVV10": -3.5, "rev-vdW-DF2": -3.62, "vdW-DF2": -4.02, "RPBE": -3.38}], "agreement": {"margin": 0.05, "all methods": {"on_each_member's_sign": {"agree": 3, "disagree": 0}, "on_each_pair's_order": {"agree": 3, "disagree": 0}}, "rev-vdW-DF2 against r²SCAN+rVV10": {"on_each_member's_sign": {"agree": 3, "disagree": 0}, "on_each_pair's_order": {"agree": 3, "disagree": 0}, "mean_difference": -0.113, "mean_absolute_difference_as_percent_of_the_mean_size": 5.1, "mean_absolute_difference_in_changes_between_members_as_percent_of_their_mean_size": 0.8}, "vdW-DF2 against r²SCAN+rVV10": {"on_each_member's_sign": {"agree": 3, "disagree": 0}, "on_each_pair's_order": {"agree": 3, "disagree": 0}, "mean_difference": -0.157, "mean_absolute_difference_as_percent_of_the_mean_size": 23.1, "mean_absolute_difference_in_changes_between_members_as_percent_of_their_mean_size": 42.5}, "RPBE against r²SCAN+rVV10": {"on_each_member's_sign": {"agree": 3, "disagree": 0}, "on_each_pair's_order": {"agree": 3, "disagree": 0}, "mean_difference": 0.283, "mean_absolute_difference_as_percent_of_the_mean_size": 12.8, "mean_absolute_difference_in_changes_between_members_as_percent_of_their_mean_size": 17.4}}}]}